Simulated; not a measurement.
{"material": "F-43m BeSe(110) on I-43d Bi₄Ge₃O₁₂(110)", "family": "junctions of semiconductors and insulators", "design": {"substrate": "Bi4Ge3O12", "film": "BeSe", "fit": 1}, "method": "One abrupt interface between two stoichiometric slabs in vacuum, at 0 K, with the film strained to the substrate. Indices are on the axes of each space group's standard setting. Each crystal was relaxed beforehand in r²SCAN+rVV10 in VASP. The learned potential PET-MAD ranked its faces and endings, and with D3 chose the arrangement, and but for magnetic metals and some other magnets set the film's thinning and inner displacements and each slab's far face, which DFT holds as they are. r²SCAN+rVV10 in our DFT code (PAW, 480 eV, dipole correction) relaxed up to 6 Å on each side of the interface, and the same atoms of each slab alone, for up to three pairs of endings. The values are those of the pair with the highest work of separation less the cost of its two cuts, which is the potential's less what the bare slabs gain in DFT. Band edges are those of the unstrained bulk crystals in HSE06, plus any spin–orbit shift from r²SCAN in VASP, lined up by the atoms' potentials in each slab's middle, and followed to the interface along any field there.", "check_against_measurements": {"summary": "The valence offsets were compared with published measurements on 103 pairs, whatever face was measured, and the conduction offsets on 40, many of them derived from measured gaps. They were 0.91 and 0.93 eV off (root mean square). Half of the valence offsets were within 0.38 eV, but 19 missed by over 1 eV, and the worst by 3.9 eV. Sorted afterwards, those with a face that is said to be made neutral by a partly filled plane, or with a warning of a field, did no better than predicting no change, and those with a gap of over 6 eV were about 1.2 eV off. The work and the dipole are unchecked. About a fifth of the library was added after this comparison: most of its magnets, ordered alloys and semimetals, every crystal of over 24 atoms, and those with Pr, Nd or a noble gas.", "properties": {"valence offset": {"bar": "missed, with a mean error in a change of 0.92 eV, against a bar of 0.35 and 1.76 for predicting no change", "least_change_taken_as_resolved": "0.95 eV"}, "conduction offset": {"bar": "missed, with a mean error in a change of 0.70 eV, against a bar of 0.35 and 1.42 for predicting no change", "least_change_taken_as_resolved": "0.95 eV"}}}, "warnings": ["Only those faces of Bi₄Ge₃O₁₂ that have small cells were tried, so it may have one of lower energy.", "Nothing tests how far the two crystals would react in time, or whether this interface could be grown. Other faces, endings or oxygen contents can give very different values."], "caution": "Some of these results are doubtful; see the notes after them.", "substrate": {"formula": "Bi4Ge3O12", "space_group": "I-43d", "lattice_lengths_A": [10.468, 10.468, 10.468], "face": "(110)", "cells_in_the_ending": 1, "outer_planes_before_relaxing": "Bi, O₂ at 0.5 Å, GeO₂ at 1.1 Å, BiO at 1.3 Å (the cut goes through a plane of Bi₂, and leaves it partly filled, with Bi)", "on_the_relaxed_bare_face": "each element's outermost atom lies at a depth of 0.0 Å for O, 0.1 Å for Bi and 1.4 Å for Ge", "r2scan_rvv10_gap_without_spin_orbit_coupling_eV": 4.15, "spin_orbit_coupling_included": true, "bare_ionisation_energy_eV": 7.27}, "film": {"formula": "BeSe", "space_group": "F-43m", "lattice_lengths_A": [5.156, 5.156, 5.156], "face": "(110)", "cells_in_the_ending": 1, "outer_planes_before_relaxing": "BeSe, BeSe at 1.8 Å", "on_the_relaxed_bare_face": "each element's outermost atom lies at a depth of 0.0 Å for Se and 0.5 Å for Be", "note": "The lattice lengths are the unstrained crystal's, and the bare levels the strained film's.", "r2scan_rvv10_gap_without_spin_orbit_coupling_eV": 3.06, "spin_orbit_coupling_included": true, "bare_ionisation_energy_eV": 6.46}, "fit": "4 cells of BeSe(110) on 1 of Bi₄Ge₃O₁₂(110), with [1-11] along [1-1-1], in 77.5 Å² and 175 atoms; the film is strained by +1.5% and +1.5% in the plane and −0.5% along its normal", "values": {"valence_offset_eV": 1.66, "work_of_separation_J_per_m2": 1.14, "shortest_distance_across_A": 1.53, "interface_dipole_eV": 0.84, "alignment": "staggered (type II), with the lower conduction edge in Bi₄Ge₃O₁₂ and the higher valence edge in BeSe"}, "standard_errors": {}, "definitions": {"valence_offset_eV": "The film's valence edge less the substrate's.", "work_of_separation_J_per_m2": "The energy to part the interface into two relaxed slabs, with the film still strained.", "shortest_distance_across_A": "The shortest distance between an atom of the substrate and one of the film.", "interface_dipole_eV": "How far joining raises the film's levels against the substrate's, from where a common vacuum level puts them."}, "search": ["the learned potential PET-MAD, with D3's dispersion, relaxed 32 placings of 2 pairs of endings, and has a work of separation of 1.19 J/m² for this one", "Bi₄Ge₃O₁₂ ends, before relaxing and in one cell of its face, in Bi, O₂ at 0.5 Å, GeO₂ at 1.1 Å, BiO at 1.3 Å (the cut goes through a plane of Bi₂, and leaves it partly filled, with Bi)", "BeSe ends, before relaxing and in one cell of its face, in BeSe, BeSe at 1.8 Å"], "bonding": "shortest distance across 1.53 Å (Be–O, the film's atom first); contacts within 1.17 times their covalent radii and 0.7 Å of both atoms' shortest: Be–O 3.9 per nm² at 1.53–1.56 Å, Se–Ge 1.3 per nm² at 2.40 Å, Se–Bi 1.3 per nm² at 2.86 Å", "structure": {"cell_A": [[9.066, 0.0, 0.0], [-3.022, 8.547, 0.0], [0.0, 0.0, 50.4]], "symbols": "Bi O O Ge O O Bi O O Ge O O Bi O O Ge O O Bi Bi O O Ge O O Bi O O Ge O O Bi O O Ge O O Bi Bi O O Ge O O Bi O O Ge O O Bi O O Ge O O Bi Bi O O Ge O O Bi O O Ge O O Bi O O Ge O O Bi Bi O O Ge O O Bi O O Ge O O Bi O O Ge O O Bi Be Se Be Se Be Se Be Se Be Se Be Se Be Se Be Se Be Se Be Se Be Se Be Se Be Se Be Se Be Se Be Se Be Se Be Se Be Se Be Se Be Se Be Se Be Se Be Se Be Se Be Se Be Se Be Se Be Se Be Se Be Se Be Se Be Se Be Se Be Se Be Se Be Se Be Se Be Se Be Se", "substrate_atoms": 95, "positions_from_the_learned_potential_A": [[5.07, 5.19, 7.47], [3.77, 3.57, 7.66], [-1.29, 8.08, 7.44], [-0.75, 3.34, 8.4], [-0.35, 1.88, 7.69], [6.66, 3.8, 8.42], [0.61, 7.35, 8.07], [4.49, 0.72, 8.34], [3.97, 7.1, 7.95], [3.78, 2.24, 8.81], [0.28, 4.64, 8.79], [2.1, 2.04, 9.3], [0.72, 0.43, 8.99], [4.86, 5.43, 9.58], [2.05, 6.43, 9.94], [3.72, 6.84, 9.67], [-0.5, 7.62, 9.92], [4.61, 2.66, 10.32], [6.15, 4.17, 10.84], [1.54, 4.26, 10.58], [-0.16, 2.74, 10.83], [4.17, 7.86, 11.02], [-0.71, 6.9, 11.51], [6.66, 6.5, 11.69], [0.08, 5.37, 11.78], [5.02, 0.71, 11.77], [6.56, 2.21, 12.18], [4.6, 4.8, 12.21], [-0.76, 2.14, 12.39], [-0.09, 8.08, 12.63], [-0.09, 0.56, 12.79], [5.04, 7.13, 13.0], [2.07, 4.04, 13.03], [3.97, 2.0, 13.2], [3.78, 3.74, 13.32], [2.93, 8.45, 13.6], [-0.56, 3.11, 13.84], [0.51, 4.98, 14.24], [2.02, 0.7, 14.24], [-2.07, 7.38, 14.64], [4.44, 4.18, 14.88], [2.27, 8.01, 15.17], [2.46, 6.27, 15.28], [0.56, 8.31, 15.45], [6.55, 2.85, 15.48], [-1.61, 4.83, 15.69], [1.42, 3.81, 15.85], [-2.27, 6.41, 16.09], [6.14, 0.47, 16.33], [5.09, 6.51, 16.49], [3.53, 4.99, 16.7], [1.6, 1.16, 16.73], [8.11, 2.28, 16.9], [0.76, 2.67, 17.02], [5.48, 3.44, 17.3], [-1.42, 6.92, 17.54], [3.01, 0.0, 17.94], [7.55, 0.0, 17.94], [3.12, 6.92, 18.34], [0.95, 3.44, 18.58], [5.29, 2.67, 18.87], [3.58, 2.28, 18.98], [6.14, 1.16, 19.15], [-1.0, 4.99, 19.18], [0.56, 6.51, 19.39], [1.6, 0.47, 19.55], [2.25, 6.44, 19.81], [5.95, 3.9, 19.94], [2.97, 4.86, 20.14], [2.04, 2.87, 20.39], [5.15, 8.24, 20.62], [-2.05, 6.25, 20.63], [-2.19, 7.99, 20.77], [-0.01, 4.29, 20.99], [2.44, 7.32, 21.31], [6.53, 0.61, 21.75], [5.01, 5.02, 21.5], [4.07, 3.07, 21.79], [-1.53, 8.27, 22.43], [-0.8, 3.75, 22.42], [-0.55, 2.02, 22.5], [6.5, 3.82, 22.65], [0.38, 7.32, 23.42], [4.37, 0.66, 23.16], [4.22, 8.26, 23.63], [3.75, 2.3, 23.32], [-0.48, 4.77, 23.8], [2.02, 2.4, 23.34], [0.63, 1.02, 24.06], [5.33, 5.86, 24.17], [2.51, 6.32, 25.12], [4.11, 6.98, 24.8], [-0.69, 8.21, 25.04], [4.47, 3.17, 24.65], [6.64, 4.36, 24.9], [7.41, 4.19, 42.43], [-0.72, 2.31, 42.96], [7.63, 1.3, 41.11], [-0.67, 5.57, 41.06], [-1.44, 4.49, 39.24], [-0.68, 2.36, 39.25], [7.63, 1.29, 37.45], [-0.68, 5.57, 37.45], [-1.44, 4.49, 35.63], [-0.68, 2.36, 35.63], [7.63, 1.29, 33.82], [-0.68, 5.57, 33.82], [-1.44, 4.49, 32.01], [-0.68, 2.36, 32.01], [7.59, 1.28, 30.24], [-0.67, 5.59, 30.25], [-1.48, 4.59, 28.45], [-0.72, 2.42, 28.45], [7.27, 1.08, 27.17], [-0.54, 5.61, 26.71], [1.37, 2.05, 42.43], [2.31, 0.17, 42.96], [-1.43, 7.71, 41.11], [2.35, 3.44, 41.06], [1.58, 2.35, 39.24], [2.34, 0.22, 39.25], [-1.44, 7.7, 37.45], [2.35, 3.43, 37.45], [1.59, 2.36, 35.63], [2.35, 0.23, 35.63], [-1.44, 7.7, 33.82], [2.35, 3.43, 33.82], [1.59, 2.36, 32.01], [2.35, 0.23, 32.01], [-1.43, 7.7, 30.19], [2.36, 3.42, 30.2], [1.57, 2.37, 28.39], [2.34, 0.25, 28.38], [-0.96, 7.7, 26.44], [2.06, 3.29, 26.51], [4.39, 6.33, 42.43], [5.33, 4.45, 42.96], [4.61, 3.43, 41.11], [5.37, 7.71, 41.06], [4.6, 6.62, 39.24], [5.36, 4.49, 39.25], [4.61, 3.42, 37.45], [5.37, 7.71, 37.45], [4.61, 6.63, 35.63], [5.37, 4.5, 35.63], [4.61, 3.42, 33.82], [5.37, 7.71, 33.82], [4.61, 6.63, 32.01], [5.37, 4.5, 32.01], [4.63, 3.45, 30.13], [5.37, 7.71, 30.22], [4.58, 6.54, 28.49], [5.37, 4.49, 28.26], [4.08, 2.8, 26.07], [5.32, 7.78, 26.71], [1.37, 8.46, 42.43], [2.31, 6.58, 42.96], [1.59, 5.57, 41.11], [5.37, 1.3, 41.06], [4.6, 0.21, 39.24], [2.34, 6.63, 39.25], [1.59, 5.56, 37.45], [5.37, 1.3, 37.45], [4.61, 0.22, 35.63], [2.35, 6.64, 35.63], [1.59, 5.56, 33.82], [5.37, 1.3, 33.82], [4.61, 0.22, 32.01], [2.35, 6.64, 32.01], [1.6, 5.53, 30.2], [5.35, 1.29, 30.22], [4.61, 0.15, 28.43], [2.36, 6.57, 28.39], [1.89, 5.55, 26.34], [5.28, 1.04, 26.56]], "relaxed_positions_A": [[5.07, 5.19, 7.47], [3.77, 3.57, 7.66], [-1.29, 8.08, 7.44], [-0.75, 3.34, 8.4], [-0.35, 1.88, 7.69], [6.66, 3.8, 8.42], [0.61, 7.35, 8.07], [4.49, 0.72, 8.34], [3.97, 7.1, 7.95], [3.78, 2.24, 8.81], [0.28, 4.64, 8.79], [2.1, 2.04, 9.3], [0.72, 0.43, 8.99], [4.86, 5.43, 9.58], [2.05, 6.43, 9.94], [3.72, 6.84, 9.67], [-0.5, 7.62, 9.92], [4.61, 2.66, 10.32], [6.15, 4.17, 10.84], [1.54, 4.26, 10.58], [-0.16, 2.74, 10.83], [4.17, 7.86, 11.02], [-0.71, 6.9, 11.51], [6.66, 6.5, 11.69], [0.08, 5.37, 11.78], [5.02, 0.71, 11.77], [6.56, 2.21, 12.18], [4.6, 4.8, 12.21], [-0.76, 2.14, 12.39], [-0.09, 8.08, 12.63], [-0.09, 0.56, 12.79], [5.04, 7.13, 13.0], [2.07, 4.04, 13.03], [3.97, 2.0, 13.2], [3.78, 3.74, 13.32], [2.93, 8.45, 13.6], [-0.56, 3.11, 13.84], [0.51, 4.98, 14.24], [2.02, 0.7, 14.24], [-2.07, 7.38, 14.64], [4.44, 4.18, 14.88], [2.27, 8.01, 15.17], [2.46, 6.27, 15.28], [0.56, 8.31, 15.45], [6.55, 2.85, 15.48], [-1.61, 4.83, 15.69], [1.42, 3.81, 15.85], [-2.27, 6.41, 16.09], [6.14, 0.47, 16.33], [5.09, 6.51, 16.49], [3.53, 4.99, 16.7], [1.6, 1.16, 16.73], [8.11, 2.28, 16.9], [0.76, 2.67, 17.02], [5.48, 3.44, 17.3], [-1.42, 6.92, 17.54], [3.01, 0.0, 17.94], [7.55, 0.0, 17.94], [3.12, 6.92, 18.34], [0.95, 3.44, 18.58], [5.29, 2.67, 18.87], [3.58, 2.28, 18.98], [6.14, 1.16, 19.15], [-1.0, 4.99, 19.18], [0.56, 6.51, 19.39], [1.6, 0.47, 19.55], [2.25, 6.43, 19.81], [5.94, 3.91, 19.93], [2.97, 4.86, 20.14], [2.04, 2.88, 20.39], [5.14, 8.22, 20.6], [-2.03, 6.25, 20.63], [-2.2, 7.99, 20.76], [0.01, 4.31, 20.98], [2.43, 7.32, 21.31], [6.53, 0.59, 21.75], [5.03, 5.0, 21.52], [4.09, 3.06, 21.78], [-1.55, 8.29, 22.43], [-0.79, 3.72, 22.39], [-0.52, 1.98, 22.41], [6.52, 3.8, 22.62], [0.32, 7.36, 23.41], [4.34, 0.67, 23.16], [4.27, 8.22, 23.6], [3.75, 2.32, 23.32], [-0.43, 4.66, 23.82], [2.02, 2.42, 23.3], [0.62, 1.08, 24.06], [5.44, 5.85, 24.16], [2.59, 6.26, 25.1], [4.18, 6.95, 24.79], [-0.74, 8.24, 25.03], [4.47, 3.19, 24.64], [6.71, 4.31, 24.91], [7.4, 4.17, 42.42], [-0.73, 2.29, 42.95], [7.62, 1.28, 41.1], [-0.69, 5.56, 41.05], [-1.45, 4.47, 39.23], [-0.69, 2.34, 39.25], [7.62, 1.27, 37.44], [-0.69, 5.55, 37.44], [-1.45, 4.48, 35.63], [-0.69, 2.35, 35.63], [7.62, 1.27, 33.81], [-0.69, 5.55, 33.81], [-1.45, 4.48, 32.0], [-0.69, 2.35, 32.0], [7.58, 1.27, 30.23], [-0.68, 5.57, 30.23], [-1.48, 4.58, 28.43], [-0.73, 2.41, 28.43], [7.26, 1.07, 27.16], [-0.55, 5.64, 26.68], [1.36, 2.04, 42.42], [2.29, 0.15, 42.95], [-1.45, 7.69, 41.1], [2.34, 3.42, 41.05], [1.57, 2.33, 39.23], [2.33, 0.2, 39.25], [-1.45, 7.68, 37.44], [2.33, 3.42, 37.44], [1.57, 2.34, 35.63], [2.33, 0.21, 35.63], [-1.45, 7.68, 33.81], [2.33, 3.42, 33.81], [1.57, 2.34, 32.0], [2.33, 0.21, 32.0], [-1.44, 7.68, 30.18], [2.34, 3.41, 30.19], [1.57, 2.36, 28.38], [2.33, 0.24, 28.38], [-1.03, 7.72, 26.44], [2.05, 3.26, 26.48], [4.38, 6.31, 42.42], [5.32, 4.43, 42.95], [4.6, 3.42, 41.1], [5.36, 7.69, 41.05], [4.59, 6.61, 39.23], [5.35, 4.48, 39.25], [4.59, 3.41, 37.44], [5.36, 7.69, 37.44], [4.59, 6.61, 35.63], [5.36, 4.48, 35.63], [4.59, 3.41, 33.81], [5.36, 7.69, 33.81], [4.59, 6.61, 32.0], [5.36, 4.48, 32.0], [4.61, 3.43, 30.12], [5.36, 7.7, 30.21], [4.57, 6.53, 28.48], [5.35, 4.47, 28.24], [4.1, 2.8, 26.07], [5.35, 7.79, 26.71], [1.36, 8.45, 42.42], [2.29, 6.57, 42.95], [1.58, 5.55, 41.1], [5.36, 1.28, 41.05], [4.59, 0.2, 39.23], [2.33, 6.61, 39.25], [1.57, 5.54, 37.44], [5.36, 1.28, 37.44], [4.59, 0.2, 35.63], [2.33, 6.62, 35.63], [1.57, 5.54, 33.81], [5.36, 1.28, 33.81], [4.59, 0.2, 32.0], [2.33, 6.62, 32.0], [1.59, 5.52, 30.18], [5.34, 1.27, 30.2], [4.6, 0.14, 28.41], [2.35, 6.55, 28.37], [1.94, 5.53, 26.31], [5.27, 1.0, 26.51]], "largest_force_eV_per_A": 0.072}, "notes_on_the_results": {"known_limit": "Our DFT code often warns that a k-mesh, which is shifted off Γ, lacks the crystal's symmetry. For 107 bulk crystals with that warning, the HSE06 gaps were within 0.1 eV of VASP's. Its effect on the slabs is untested. ", "warnings": ["Bi₄Ge₃O₁₂'s bare levels, and so the dipole, are those of its partly filled plane, and may be far from a real surface's. So may the line-up, where the crystals hardly bond.", "Alone, the slab of Bi₄Ge₃O₁₂ has rearranged, moving an atom of Ge by 1.2 Å. Its bare levels are that slab's, and the work is measured against it."]}, "run_times": ["structure search with the learned potential PET-MAD and D3 (175 atoms): 562 s on 16 vCPUs (AMD EPYC).", "r²SCAN+rVV10 potentials and edges of a bulk crystal in our DFT code, 2 runs (2 to 38 atoms): 5 to 28 s each on 16 vCPUs (AMD EPYC, Intel Xeon).", "HSE06 band edges of a bulk crystal in our DFT code (38 atoms): 45 s on 60 vCPUs (AMD EPYC).", "HSE06 band edges of a bulk crystal in our DFT code (2 atoms): 9 s on 16 vCPUs (AMD EPYC).", "r²SCAN+rVV10 relaxation of a slab in our DFT code, 5 runs (80 to 175 atoms): 23 to 466 s each on 16 vCPUs (AMD EPYC, Intel Xeon).", "r²SCAN+rVV10 single point of a slab in our DFT code, 5 runs (80 to 175 atoms): 54 to 634 s each on 16 vCPUs (AMD EPYC, Intel Xeon)."]}